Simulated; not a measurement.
{"material": "Immm Nb₃B₄(001) on Pca2₁ ZrO₂(100)", "family": "metals on semiconductors and insulators", "design": {"substrate": "ZrO2 Pca2_1", "film": "Nb3B4", "fit": 1}, "method": "One abrupt interface between two stoichiometric slabs in vacuum, at 0 K, with the film strained to the substrate. Indices are on the axes of each space group's standard setting. Each crystal was relaxed beforehand in r²SCAN+rVV10 in VASP. The learned potential PET-MAD ranked its faces and endings, and with D3 chose the arrangement, and but for magnetic metals and some other magnets set the film's thinning and inner displacements and each slab's far face, which DFT holds as they are. r²SCAN+rVV10 in our DFT code (PAW, 480 eV, dipole correction) relaxed up to 6 Å on each side of the interface, and the same atoms of each slab alone, for up to three pairs of endings. The values are those of the pair with the highest work of separation less the cost of its two cuts, which is the potential's less what the bare slabs gain in DFT. Band edges are those of the unstrained bulk crystals in HSE06, plus any spin–orbit shift from r²SCAN in VASP, lined up by the atoms' potentials in each slab's middle, and followed to the interface along any field there.", "check_against_measurements": {"summary": "The barriers were compared with published measurements on 249 pairs, whatever face was measured and with a pair's two barriers related by its measured gap, and were 0.45 eV off for electrons and 0.53 for holes (root mean square), with the largest misses on wide gaps. Their differences between two substrates under one metal beat predicting none, though for electrons only narrowly without the gaps of over 5 eV, but those between two metals on one substrate didn't: they were 0.44 eV off against 0.38, though 70% of those measured at 0.2 eV or more had the right sign. The works were compared with those of 62 pairs, mostly from liquid drops on ceramics or glass and then raised by 28% (the median by which the solid metals' calculated surface energies exceed their liquids' measured surface tensions), and were 0.76 J/m² too high on average, most of all on nitrides, SiC and diamond, and their differences were worse than predicting none (1.04 against 0.54 J/m²). The dipole is unchecked. Where two metals' barriers were calculated to differ by 0.65 eV or more, the measured difference was typically a third of that, so a ranking of metals is the calculation's, and may not hold in real contacts. The 25 electron barriers that were calculated at 0.6 eV or less, with 1.5 eV or more for holes, were 0.5 eV too low on average. About a fifth of the library was added after this comparison: most of its magnets, ordered alloys and semimetals, every crystal of over 24 atoms, and those with Pr, Nd or a noble gas. Eleven electron barriers with those metals, seven of them Cr's, were then 0.77 eV off, or 0.43 without Cr on BN, which was 2.2 eV too low. Three more were stopped unfinished.", "properties": {"electron barrier": {"bar": "missed, with an error in a change of substrate of 0.63 eV, against a bar of 0.40 and 1.31 for predicting no change", "least_change_taken_as_resolved": "0.65 eV"}, "hole barrier": {"bar": "missed, with an error in a change of substrate of 0.80 eV, against a bar of 0.40 and 1.71 for predicting no change", "least_change_taken_as_resolved": "0.8 eV"}}, "failed": {"a barrier's change between two metals on one substrate": "an error of 0.44 eV, against a bar of 0.40 and 0.38 for predicting no change", "work of separation": "an error in a change of 1.04 J/m², against a bar of 0.45 and 0.54 for predicting no change"}}, "known_limit": "Against measurements of liquid metals on crystals with a gap, this method's works of separation did worse than predicting no change. They are those of ideal, clean faces, and can be many times the measured ones, above all on diamond, SiC and nitrides.", "warnings": ["Nothing tests how far the two crystals would react in time, or whether this interface could be grown. Other faces, endings or oxygen contents can give very different values."], "caution": "Some of these results are doubtful; see the notes after them.", "substrate": {"formula": "ZrO2", "space_group": "Pca2_1", "lattice_lengths_A": [5.272, 5.064, 5.085], "face": "(100)", "cells_in_the_ending": 1, "outer_planes_before_relaxing": "O, O at 0.5 Å, Zr at 1.1 Å, Zr at 1.4 Å (the cut goes through a plane of O₂, and leaves it partly filled, with O)", "on_the_relaxed_bare_face": "each element's outermost atom lies at a depth of 0.0 Å for O and 0.9 Å for Zr", "hse06_gap_eV": 5.5, "r2scan_rvv10_gap_without_spin_orbit_coupling_eV": 4.39, "spin_orbit_coupling_included": true, "bare_ionisation_energy_eV": 8.55, "bare_electron_affinity_eV": 3.05}, "film": {"formula": "Nb3B4", "space_group": "Immm", "lattice_lengths_A": [3.141, 3.298, 14.069], "face": "(001)", "cells_in_the_ending": 1, "outer_planes_before_relaxing": "Nb, B at 0.7 Å, B at 1.7 Å, Nb at 2.6 Å", "on_the_relaxed_bare_face": "each element's outermost atom lies at a depth of 0.0 Å for Nb and 0.7 Å for B", "note": "The lattice lengths are the unstrained crystal's, and the bare levels the strained film's.", "bare_work_function_eV": 4.08}, "fit": "5 cells of Nb₃B₄(001) on 2 of ZrO₂(100), with [2-10] along [011], in 51.5 Å² and 154 atoms; the film is strained by +2.0% and −2.5% in the plane and +0.3% along its normal", "values": {"electron_barrier_eV": 1.58, "hole_barrier_eV": 3.92, "work_of_separation_J_per_m2": 2.62, "shortest_distance_across_A": 2.01, "interface_dipole_eV": -0.55}, "standard_errors": {}, "definitions": {"electron_barrier_eV": "The substrate's conduction edge less the Fermi level.", "hole_barrier_eV": "The Fermi level less the substrate's valence edge.", "work_of_separation_J_per_m2": "The energy to part the interface into two relaxed slabs, with the film still strained.", "shortest_distance_across_A": "The shortest distance between an atom of the substrate and one of the film.", "interface_dipole_eV": "How far joining raises the film's levels against the substrate's, from where a common vacuum level puts them."}, "search": ["the learned potential PET-MAD, with D3's dispersion, relaxed 32 placings, and has a work of separation of 2.66 J/m² for this one", "ZrO₂ ends, before relaxing and in one cell of its face, in O, O at 0.5 Å, Zr at 1.1 Å, Zr at 1.4 Å (the cut goes through a plane of O₂, and leaves it partly filled, with O)", "Nb₃B₄ ends, before relaxing and in one cell of its face, in Nb, B at 0.7 Å, B at 1.7 Å, Nb at 2.6 Å"], "other_endings": [], "bonding": "shortest distance across 2.01 Å (Nb–O, the film's atom first); contacts within 1.17 times their covalent radii and 0.7 Å of both atoms' shortest: Nb–O 9.7 per nm² at 2.01–2.25 Å", "structure": {"cell_A": [[5.064, 5.085, 0.0], [-5.064, 5.085, 0.0], [0.0, 0.0, 46.08]], "symbols": "O O Zr Zr O O O O Zr Zr O O O O Zr Zr O O O O Zr Zr O O O O Zr Zr O O O O Zr Zr O O O O Zr Zr O O O O Zr Zr O O O O Zr Zr O O O O Zr Zr O O O O Zr Zr O O O O Zr Zr O O O O Zr Zr O O O O Zr Zr O O Nb B B Nb B B Nb Nb B B Nb B B Nb Nb B B Nb B B Nb Nb B B Nb B B Nb Nb B B Nb B B Nb Nb B B Nb B B Nb Nb B B Nb B B Nb Nb B B Nb B B Nb Nb B B Nb B B Nb Nb B B Nb B B Nb", "substrate_atoms": 84, "positions_from_the_learned_potential_A": [[0.03, 8.92, 7.13], [-2.56, 6.23, 7.31], [1.22, 2.55, 8.08], [-1.23, 5.04, 8.23], [2.74, 3.48, 8.93], [0.1, 1.27, 9.19], [0.11, 3.8, 9.73], [-2.3, 5.95, 10.06], [-1.21, 7.63, 10.67], [-3.87, 5.06, 10.96], [2.21, 3.31, 11.56], [-0.18, 6.35, 11.98], [-0.18, 8.89, 12.3], [-2.89, 5.79, 12.77], [1.18, 2.55, 13.3], [-1.18, 5.09, 13.63], [2.89, 3.25, 14.16], [0.19, 1.27, 14.69], [0.19, 3.81, 14.88], [-2.17, 5.79, 15.4], [-1.18, 7.64, 15.94], [-3.88, 5.09, 16.26], [2.17, 3.25, 16.8], [-0.19, 6.36, 17.33], [-0.19, 8.9, 17.51], [-2.89, 5.79, 18.04], [1.18, 2.55, 18.58], [-1.18, 5.09, 18.9], [2.89, 3.25, 19.44], [0.16, 1.27, 19.95], [0.22, 3.8, 20.19], [-2.22, 5.81, 20.76], [-1.14, 7.63, 21.15], [-3.92, 5.1, 21.61], [2.34, 3.36, 22.24], [-0.19, 6.31, 22.53], [-0.21, 8.82, 22.78], [-3.03, 5.6, 23.61], [-0.04, 2.18, 24.32], [-1.22, 5.22, 24.15], [1.69, 2.93, 25.12], [4.33, 5.43, 24.86], [0.03, 3.84, 7.13], [2.51, 6.23, 7.31], [1.22, 7.64, 8.08], [3.83, 5.04, 8.23], [-2.32, 3.48, 8.93], [0.1, 6.35, 9.19], [0.11, 8.89, 9.73], [2.77, 5.95, 10.06], [-1.21, 2.54, 10.67], [1.19, 5.06, 10.96], [-2.86, 3.31, 11.56], [-0.18, 1.26, 11.98], [-0.18, 3.8, 12.3], [2.17, 5.79, 12.77], [1.18, 7.64, 13.3], [3.88, 5.09, 13.63], [-2.17, 3.25, 14.16], [0.19, 6.36, 14.69], [0.19, 8.9, 14.88], [2.89, 5.79, 15.4], [-1.18, 2.55, 15.94], [1.18, 5.09, 16.26], [-2.89, 3.25, 16.8], [-0.19, 1.27, 17.33], [-0.19, 3.81, 17.51], [2.17, 5.79, 18.04], [1.18, 7.64, 18.58], [3.88, 5.09, 18.9], [-2.17, 3.25, 19.44], [0.16, 6.35, 19.96], [0.22, 8.92, 20.17], [2.84, 5.8, 20.73], [-1.19, 2.56, 21.17], [1.17, 5.04, 21.56], [-2.9, 3.21, 22.1], [-0.18, 1.32, 22.47], [-0.28, 3.82, 22.88], [1.97, 5.63, 23.55], [1.23, 7.54, 23.79], [3.17, 3.98, 24.04], [-1.97, 3.12, 24.64], [-0.7, 7.26, 24.79], [-1.02, 5.37, 38.95], [1.01, 4.35, 38.25], [-0.51, 3.84, 37.29], [0.5, 5.88, 36.39], [2.53, 4.86, 35.49], [-0.0, 7.41, 34.54], [2.02, 6.39, 33.8], [1.01, 4.35, 31.97], [-1.02, 5.37, 31.23], [0.5, 5.88, 30.27], [-1.52, 6.89, 29.36], [0.49, 5.87, 28.45], [2.01, 6.35, 27.54], [-0.02, 7.39, 26.76], [-0.0, 2.32, 38.95], [-3.04, 6.38, 38.25], [0.5, 0.79, 37.29], [1.52, 2.83, 36.39], [-1.52, 6.9, 35.49], [1.01, 4.35, 34.54], [3.03, 3.34, 33.8], [-3.04, 6.39, 31.97], [-0.01, 2.32, 31.23], [1.51, 2.83, 30.28], [-0.52, 3.85, 29.34], [1.51, 2.83, 28.47], [3.07, 3.35, 27.6], [1.02, 4.28, 26.74], [-4.05, 4.35, 38.95], [-2.03, 3.33, 38.25], [1.52, 7.91, 37.29], [-2.53, 4.86, 36.39], [-0.51, 3.85, 35.49], [-3.04, 6.39, 34.54], [-1.02, 5.37, 33.8], [-2.03, 3.34, 31.97], [-4.06, 4.35, 31.23], [-2.54, 4.86, 30.27], [0.5, 0.8, 29.37], [-2.54, 4.86, 28.45], [-1.03, 5.35, 27.5], [-3.04, 6.48, 26.78], [2.02, 6.39, 38.95], [4.05, 5.37, 38.25], [2.53, 4.86, 37.29], [-1.52, 1.81, 36.39], [0.5, 0.79, 35.49], [-2.03, 3.34, 34.54], [-0.01, 2.32, 33.8], [4.05, 5.37, 31.97], [2.02, 6.39, 31.23], [-1.53, 1.81, 30.28], [1.52, 7.91, 29.37], [-1.54, 1.82, 28.47], [-0.05, 2.31, 27.53], [-2.08, 3.3, 26.73], [3.04, 3.33, 38.95], [-0.0, 7.4, 38.25], [-1.52, 6.9, 37.29], [-0.51, 8.93, 36.39], [1.52, 7.91, 35.49], [4.05, 5.37, 34.54], [-4.06, 4.35, 33.8], [-0.01, 7.4, 31.97], [3.03, 3.34, 31.23], [-0.51, 8.93, 30.28], [2.52, 4.86, 29.38], [-0.49, 8.92, 28.49], [-4.04, 4.37, 27.54], [4.06, 5.37, 26.83]], "relaxed_positions_A": [[0.03, 8.92, 7.13], [-2.56, 6.23, 7.31], [1.22, 2.55, 8.08], [-1.23, 5.04, 8.23], [2.74, 3.48, 8.93], [0.1, 1.27, 9.19], [0.11, 3.8, 9.73], [-2.3, 5.95, 10.06], [-1.21, 7.63, 10.67], [-3.87, 5.06, 10.96], [2.21, 3.31, 11.56], [-0.18, 6.35, 11.98], [-0.18, 8.89, 12.3], [-2.89, 5.79, 12.77], [1.18, 2.55, 13.3], [-1.18, 5.09, 13.63], [2.89, 3.25, 14.16], [0.19, 1.27, 14.69], [0.19, 3.81, 14.88], [-2.17, 5.79, 15.4], [-1.18, 7.64, 15.94], [-3.88, 5.09, 16.26], [2.17, 3.25, 16.8], [-0.19, 6.36, 17.33], [-0.19, 8.9, 17.51], [-2.89, 5.79, 18.04], [1.18, 2.55, 18.58], [-1.18, 5.09, 18.9], [2.89, 3.25, 19.44], [0.17, 1.27, 19.92], [0.23, 3.81, 20.17], [-2.2, 5.8, 20.72], [-1.12, 7.61, 21.17], [-3.91, 5.09, 21.61], [2.37, 3.33, 22.26], [-0.15, 6.3, 22.51], [-0.17, 8.81, 22.8], [-3.04, 5.59, 23.51], [0.03, 2.18, 24.3], [-1.24, 5.2, 24.1], [1.76, 2.86, 25.16], [4.4, 5.44, 24.86], [0.03, 3.84, 7.13], [2.51, 6.23, 7.31], [1.22, 7.64, 8.08], [3.83, 5.04, 8.23], [-2.32, 3.48, 8.93], [0.1, 6.35, 9.19], [0.11, 8.89, 9.73], [2.77, 5.95, 10.06], [-1.21, 2.54, 10.67], [1.19, 5.06, 10.96], [-2.86, 3.31, 11.56], [-0.18, 1.26, 11.98], [-0.18, 3.8, 12.3], [2.17, 5.79, 12.77], [1.18, 7.64, 13.3], [3.88, 5.09, 13.63], [-2.17, 3.25, 14.16], [0.19, 6.36, 14.69], [0.19, 8.9, 14.88], [2.89, 5.79, 15.4], [-1.18, 2.55, 15.94], [1.18, 5.09, 16.26], [-2.89, 3.25, 16.8], [-0.19, 1.27, 17.33], [-0.19, 3.81, 17.51], [2.17, 5.79, 18.04], [1.18, 7.64, 18.58], [3.88, 5.09, 18.9], [-2.17, 3.25, 19.44], [0.18, 6.35, 19.92], [0.22, 8.91, 20.15], [2.85, 5.79, 20.7], [-1.18, 2.55, 21.18], [1.2, 5.0, 21.59], [-2.89, 3.19, 22.09], [-0.19, 1.3, 22.45], [-0.26, 3.8, 22.85], [2.0, 5.6, 23.56], [1.28, 7.51, 23.81], [3.24, 3.97, 24.09], [-1.92, 3.1, 24.63], [-0.6, 7.22, 24.82], [-0.95, 5.4, 39.02], [1.08, 4.38, 38.32], [-0.44, 3.88, 37.37], [0.57, 5.91, 36.47], [2.6, 4.9, 35.57], [0.06, 7.44, 34.61], [2.09, 6.42, 33.87], [1.08, 4.39, 32.04], [-0.95, 5.4, 31.3], [0.57, 5.91, 30.33], [-1.45, 6.92, 29.45], [0.56, 5.91, 28.49], [2.07, 6.39, 27.57], [0.02, 7.41, 26.81], [0.06, 2.35, 39.02], [-2.97, 6.42, 38.32], [0.57, 0.83, 37.37], [1.59, 2.86, 36.47], [-1.45, 6.93, 35.57], [1.08, 4.39, 34.61], [3.1, 3.37, 33.87], [-2.98, 6.42, 32.04], [0.06, 2.36, 31.3], [1.58, 2.86, 30.33], [-0.44, 3.88, 29.42], [1.58, 2.86, 28.53], [3.14, 3.37, 27.65], [1.14, 4.3, 26.78], [-3.99, 4.39, 39.02], [-1.96, 3.37, 38.32], [1.59, 7.95, 37.37], [-2.47, 4.9, 36.47], [-0.44, 3.88, 35.57], [-2.97, 6.42, 34.61], [-0.95, 5.4, 33.87], [-1.96, 3.37, 32.04], [-3.99, 4.39, 31.29], [-2.47, 4.9, 30.33], [0.57, 0.83, 29.44], [-2.47, 4.89, 28.5], [-0.96, 5.39, 27.59], [-2.98, 6.51, 26.85], [2.09, 6.42, 39.02], [4.12, 5.4, 38.32], [2.6, 4.9, 37.37], [-1.45, 1.85, 36.47], [0.57, 0.83, 35.57], [-1.96, 3.37, 34.61], [0.06, 2.35, 33.87], [4.11, 5.4, 32.04], [2.09, 6.42, 31.29], [-1.46, 1.85, 30.32], [1.59, 7.95, 29.43], [-1.47, 1.87, 28.49], [0.03, 2.37, 27.58], [-1.98, 3.39, 26.73], [3.1, 3.37, 39.02], [0.07, 7.44, 38.32], [-1.45, 6.93, 37.37], [-0.44, 8.97, 36.47], [1.59, 7.95, 35.57], [4.12, 5.41, 34.61], [-3.99, 4.39, 33.87], [0.06, 7.44, 32.04], [3.1, 3.37, 31.3], [-0.44, 8.96, 30.34], [2.58, 4.9, 29.44], [-0.42, 8.96, 28.52], [-3.99, 4.4, 27.59], [4.11, 5.4, 26.85]], "largest_force_eV_per_A": 0.045}, "notes_on_the_results": {"warnings": ["ZrO₂'s bare levels, and so the dipole, are those of its partly filled plane, and may be far from a real surface's. So may the line-up, where the crystals hardly bond.", "The joined cell has rearranged, moving an atom of O in ZrO₂ by 1.3 Å, and another search could end elsewhere."]}, "run_times": ["structure search with the learned potential PET-MAD and D3 (154 atoms): 335 s on 16 vCPUs (AMD EPYC).", "r²SCAN+rVV10 potentials and edges of a bulk crystal in our DFT code (12 atoms): 8 s on 16 vCPUs (Intel Xeon).", "HSE06 band edges of a bulk crystal in our DFT code (12 atoms): 8 s on 16 vCPUs (AMD EPYC).", "r²SCAN+rVV10 relaxation of a slab in our DFT code, 2 runs (84 to 154 atoms): 53 to 387 s each on 16 vCPUs (Intel Xeon).", "r²SCAN+rVV10 single point of a slab in our DFT code (154 atoms): 200 s on 60 vCPUs (Intel Xeon).", "r²SCAN+rVV10 single point of a slab in our DFT code, 2 runs (70 to 84 atoms): 72 to 134 s each on 16 vCPUs (Intel Xeon).", "r²SCAN+rVV10 relaxation of a slab in our DFT code (70 atoms): 114 s on 16 vCPUs (Intel Xeon)."]}